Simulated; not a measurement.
{"property": "nucleation of a metal on a surface: a small cluster, flat against heaped", "metal": "Mn", "atoms": 4, "substrate": "Ta(110)", "series": ["Mn clusters on Ta(110), by the number of atoms", "Clusters of 4 atoms on Ta(110), by the metal", "Clusters of 4 Mn atoms, by the substrate"], "slab": "The slab was cut from the bulk crystal, and its lowest 48 atoms are held. Its cell has 96 atoms.", "method": "Plane-wave PAW DFT, with a dipole correction, a 3×3 k-mesh and 0.15 eV of Gaussian smearing, from which the energies are extrapolated to none. r²SCAN+rVV10 (cutoff 510 eV) chose the structures. RPBE (420 eV) and PBEsol (420 eV) relaxed those again wherever they give a value, with no wider search. Each of these has its own lattice constant. In the DFT code each final energy had a search for lower electronic states with collinear spins, which doesn't try every magnetic order. There is no spin–orbit, zero-point or thermal term, and no vibrations were calculated. The free atom is in each method's lowest state, which needn't be the real atom's.", "search": "The learned potentials PET-MAD-S v1.6.0 and PET-OMat-S v1.0.0 (with D3) relaxed 216 random, grown and altered starts, and any that split or came within 4.3 Å of its periodic image was dropped. r²SCAN+rVV10 at 450 eV on a 2×2 k-mesh shifted off Γ began to relax 14 of their low structures, and went on with 7, of which 4 had the full settings. A potential also chose some of the relaxations' steps, but every structure here ends on DFT's own forces (at most 0.06 eV/Å, or 0.08 in the other relaxed methods).", "definitions": "A cluster is heaped if an atom sits on top of others, or stands over 1.2 Å above one and clearly further from the slab, so an upright one counts. Any other is called flat, and can be tilted, puckered or even three-dimensional. Either may be a saddle. One under which a bond of the slab has parted counts apart, as reacted. Reactions, alloying and defects weren't searched for. But for their difference, the energies are of the lower of flat and heaped, and a positive binding is a gain.", "known_errors": "This method missed our own marks against measurements. In r²SCAN+rVV10, dimers' binding on metals had a median error of 47% (0.09 eV; always guessing the measured median gives 34%), too strong in 6 of 14, with the right sign in 10 of 11 changes over 0.1 eV. Lone atoms' binding, nearly all on metals, had a median error of 26% (0.53 eV; always guessing the measured median gives 15%), too strong in 21 of 26, with the right sign in 48 of 62 changes over 0.1 eV. Whether the flat cluster of six is the lower gave the observed wetting in 50 of 59 pairs, and wrongly said 'wets' in 9 and 'does not wet' in 0, while guessing that metals alone are wetted gets 50. No nitride, silica or passivated face was among these. A search of twice the effort from another seed, on 25 random pairs of this sort, ended over 0.1 eV lower for 8 of 129 structures and as much higher for 1 (by at most 1.2 eV, or 11% of that one's binding against free atoms). It found 6 forms that the first hadn't, and missed 3. With a denser mesh (and a metal one layer thicker) or a wider sheet, the binding per atom of 12 clusters of four against free atoms moved by at most 0.09 eV (2%). Heaped less flat moved by at most 0.11 eV (10% of its mean size), but for one case whose new search missed the lowest heap, by 2.0 eV.", "energies_eV": {"binding per atom, against lone adatoms": {"r²SCAN+rVV10": 0.08, "RPBE": 0.09, "PBEsol": 0.19}, "binding of the last atom, against a lone adatom": {"r²SCAN+rVV10": 0.13, "RPBE": 0.13, "PBEsol": 0.26}, "binding per atom, against free atoms": {"r²SCAN+rVV10": 3.53, "RPBE": 3.1, "PBEsol": 4.0}, "binding against two clusters, of 2 and 2 atoms": {"r²SCAN+rVV10": 0.25, "RPBE": 0.26, "PBEsol": 0.39}}, "agreement_on_the_sign": {"binding per atom, against lone adatoms": "all 3 methods agree"}, "forms_not_found": {"heaped": "Of the heaped structures that r²SCAN+rVV10 followed, 2 became flat."}, "structures_in_r²SCAN+rVV10": {"surface_cell_ang": [[11.41, -8.07], [7.61, 10.76]], "flat": {"shape": "planar", "raised_atoms": 0, "distances_between_neighbours_ang": [2.93, 2.93, 2.93, 2.93], "each_atom's_nearest_in_the_slab_ang": ["Ta 2.65, Ta 2.65, Ta 3.01, Ta 3.02", "Ta 2.64, Ta 2.65", "Ta 2.64, Ta 2.65", "Ta 2.65, Ta 2.65, Ta 3.01, Ta 3.02"], "heights_over_the_clean_slab's_highest_atom_but_H_ang": [2.04, 2.05, 2.05, 2.04], "largest_move_of_a_slab_atom_but_H_ang": 0.14, "bader_charge_e": -0.23, "atoms'_Hirshfeld_moments_muB": [-4.1, -4.1, -4.1, -4.1], "moment_of_the_cell_muB": -13.2, "work_function_eV": 4.26, "binding_within_the_cluster_lifted_off_and_frozen_eV": 2.84, "binding_of_that_frozen_cluster_to_the_slab_eV": 11.28, "distance_to_its_periodic_image_ang": 9.3, "atoms_from_its_middle_ang": ["Mn -1.89 1.34 0.00", "Mn 1.04 1.47 0.00", "Mn -1.04 -1.47 0.01", "Mn 1.89 -1.34 0.00"], "nearest_slab_atoms_ang": ["Ta 0.00 0.00 -1.93", "Ta 1.98 2.80 -2.08", "Ta -1.98 -2.79 -2.08", "Ta 0.88 -2.77 -1.99", "Ta 2.90 0.09 -1.99", "Ta -2.91 -0.09 -1.99", "Ta -0.88 2.77 -1.99", "Ta 3.76 -2.66 -1.97", "Ta -3.76 2.66 -1.97"]}}, "lone_adatom": {"binding_against_the_free_atom_eV": {"r²SCAN+rVV10": 3.45, "RPBE": 3.01, "PBEsol": 3.81}, "in_r²SCAN+rVV10": {"each_atom's_nearest_in_the_slab_ang": ["Ta 2.65, Ta 2.65, Ta 3.03, Ta 3.03"], "heights_over_the_clean_slab's_highest_atom_but_H_ang": [2.01], "largest_move_of_a_slab_atom_but_H_ang": 0.07, "bader_charge_e": -0.01, "atoms'_Hirshfeld_moments_muB": [4.2], "moment_of_the_cell_muB": 2.8, "work_function_eV": 4.69}}, "free_atom's_unpaired_electrons": {"r²SCAN+rVV10": 5.0, "RPBE": 5.0, "PBEsol": 5.0}, "clean_slab_in_r²SCAN+rVV10": {"work_function_eV": 4.99}, "other_runs": "Those of the lone adatom, the clean slab and the other references are in this pair's record of two atoms, and each smaller cluster's in its own.", "run_times": ["search for a cluster's structures on the learned potential PET-MAD-S v1.6.0 (100 atoms): 626 s on 8 vCPUs (AMD EPYC).", "search for a cluster's structures on the learned potential PET-OMat-S v1.0.0 (100 atoms): 370 s on 8 vCPUs (AMD EPYC).", "r²SCAN+rVV10 points of a first look at a cluster (first steps chosen on PET-MAD-S v1.6.0, corrected to them), in the DFT code, 8 runs (100 atoms): 606 to 3,064 s each on 32 vCPUs (AMD EPYC, AMD EPYC 9755, Intel Xeon).", "r²SCAN+rVV10 points of a first look at a cluster (first steps chosen on PET-OMat-S v1.0.0, corrected to them), in the DFT code, 6 runs (100 atoms): 723 to 1,560 s each on 32 vCPUs (AMD EPYC, AMD EPYC 9755, Intel Xeon).", "r²SCAN+rVV10 points that relax a cluster (first steps chosen on PET-OMat-S v1.0.0, corrected to them), in the DFT code, 4 runs (100 atoms): 1,178 to 3,296 s each on 16 vCPUs (Intel Xeon, Intel Xeon Platinum 8488C).", "r²SCAN+rVV10 points that relax a cluster (first steps chosen on PET-OMat-S v1.0.0, corrected to them), in the DFT code, 2 runs (100 atoms): 1,624 to 3,558 s each on 32 vCPUs (AMD EPYC 9755, Intel Xeon).", "r²SCAN+rVV10 points that relax a cluster (first steps chosen on PET-MAD-S v1.6.0, corrected to them), in the DFT code (100 atoms): 4,950 s on 32 vCPUs (AMD EPYC 9755).", "r²SCAN+rVV10 points that relax a cluster, with the search for lower states (first steps chosen on PET-OMat-S v1.0.0, corrected to them), in the DFT code, 4 runs (100 atoms): 3,369 to 12,702 s each on 32 vCPUs (AMD EPYC, Intel Xeon).", "r²SCAN+rVV10 points that relax a cluster, with the search for lower states, in the DFT code, 2 runs (100 atoms): 3,344 to 6,303 s each on 32 vCPUs (AMD EPYC).", "RPBE points that relax a cluster, with the search for lower states (first steps chosen on PET-OMat-S v1.0.0, corrected to them), in the DFT code (100 atoms): 1,258 s on 32 vCPUs (AMD EPYC).", "PBEsol points that relax a cluster, with the search for lower states (first steps chosen on PET-OMat-S v1.0.0, corrected to them), in the DFT code (100 atoms): 1,274 s on 32 vCPUs (AMD EPYC).", "r²SCAN+rVV10 single points of a cluster lifted off its slab, with the search for lower states, in the DFT code (4 atoms): 519 s on 8 vCPUs (Intel Xeon)."]}